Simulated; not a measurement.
{"series": "Core-level shifts of the host's atoms around a guest on a site of Zn in crystalline InGaZnO₄, with Ga and Zn ordered in rows", "what_changes": "the guest and the charge, and with them at times the shape or the kind of site", "about": "These values are gathered from the members' own records, and the series may have further members that aren't given here. A pair of members is compared in the methods that have both. The methods disagree on it if two put it in opposite orders, each by more than any stated margin, and it's otherwise too close to tell if one is within that margin. Signs are counted likewise. A percentage is null where the mean size is within the margin. Agreement between methods doesn't show that they're right.", "quantities": [{"quantity": "the O 1s shift of any O that is bonded to H, or else of the defect's own O, or else of the one whose bonds it changes most, or if our count of bonds finds none, of the one within 5.5 Å that has the largest initial-state shift, against its own site in the perfect crystal (or, if it's on none, the mean of the sites), in eV", "methods_and_checks": ["Each is a ΔSCF shift in VASP, with a whole core hole, on r²SCAN's structure in a cell of 168 sites, and is positive for a higher binding energy. A small v is a vacancy. This method missed its lab check: r²SCAN's shifts of hosts' atoms were a mean 56% off those measured for the same bonds at surfaces, at interfaces and in films, mostly too large at charged defects and too small at neutral ones, and its shifts of guests were 89% off. That of Si–H in silicon had the wrong sign, and no metal's line was checked."], "members": [{"member": "Al_Zn(+1)", "note": "The O is on or near a site of its own, 1.8 Å from the nearest part of the defect, and has 1 Al at 1.83 Å and 2 Ga at 1.96 to 1.97 Å.", "r²SCAN": 0.77, "HSE06": 0.79, "PBEsol": 0.7}, {"member": "Li_Zn(-1)", "note": "The O is on or near a site of its own, 2.0 Å from the nearest part of the defect, and has 2 Ga at 1.87 Å, 1 Li at 2.02 Å and 1 Zn at 2.25 Å.", "r²SCAN": -0.76, "HSE06": -0.78, "PBEsol": -0.75}, {"member": "Mg_Zn(0)", "note": "The O is on or near a site of its own, 2.0 Å from the nearest part of the defect, and has 2 Ga at 1.87 to 2.16 Å, 1 Mg at 1.97 Å and 1 Zn at 1.98 Å.", "r²SCAN": -0.1, "HSE06": -0.11, "PBEsol": -0.13}], "agreement": {"margin": 0.1, "all methods": {"on_each_member's_sign": {"agree": 2, "disagree": 0, "too_close_to_tell": 1}, "on_each_pair's_order": {"agree": 3, "disagree": 0}}, "HSE06 against r²SCAN": {"on_each_member's_sign": {"agree": 2, "disagree": 0, "too_close_to_tell": 1}, "on_each_pair's_order": {"agree": 3, "disagree": 0}, "mean_difference": -0.00333, "mean_absolute_difference_as_percent_of_the_mean_size": 3.1, "mean_absolute_difference_in_changes_between_members_as_percent_of_their_mean_size": 2.6}, "PBEsol against r²SCAN": {"on_each_member's_sign": {"agree": 2, "disagree": 0, "too_close_to_tell": 1}, "on_each_pair's_order": {"agree": 3, "disagree": 0}, "mean_difference": -0.03, "mean_absolute_difference_as_percent_of_the_mean_size": 6.7, "mean_absolute_difference_in_changes_between_members_as_percent_of_their_mean_size": 5.2}}}, {"quantity": "the Zn 2p shift of the defect's own Zn, or else of the one whose bonds it changes most, or if our count of bonds finds none, of the one within 5.5 Å that has the largest initial-state shift, against its own site in the perfect crystal (or, if it's on none, the mean of the sites), in eV", "methods_and_checks": ["Each is a ΔSCF shift in VASP, with a whole core hole, on r²SCAN's structure in a cell of 168 sites, and is positive for a higher binding energy. A small v is a vacancy. This method missed its lab check: r²SCAN's shifts of hosts' atoms were a mean 56% off those measured for the same bonds at surfaces, at interfaces and in films, mostly too large at charged defects and too small at neutral ones, and its shifts of guests were 89% off. That of Si–H in silicon had the wrong sign, and no metal's line was checked."], "members": [{"member": "Li_Zn(-1)", "note": "The Zn is on or near a site of its own, 3.2 Å from the nearest part of the defect, and has 5 O at 1.96 to 2.25 Å. It was chosen for its initial-state shift.", "r²SCAN": -0.44, "HSE06": -0.46, "PBEsol": -0.42}, {"member": "Mg_Zn(0)", "note": "The Zn is on or near a site of its own, 3.2 Å from the nearest part of the defect, and has 5 O at 1.97 to 2.36 Å. It was chosen for its initial-state shift.", "r²SCAN": 0.05, "HSE06": 0.05, "PBEsol": 0.04}], "agreement": {"margin": 0.1, "all methods": {"on_each_member's_sign": {"agree": 1, "disagree": 0, "too_close_to_tell": 1}, "on_each_pair's_order": {"agree": 1, "disagree": 0}}, "HSE06 against r²SCAN": {"on_each_member's_sign": {"agree": 1, "disagree": 0, "too_close_to_tell": 1}, "on_each_pair's_order": {"agree": 1, "disagree": 0}, "mean_difference": -0.01, "mean_absolute_difference_as_percent_of_the_mean_size": 4.1, "mean_absolute_difference_in_changes_between_members_as_percent_of_their_mean_size": 4.1}, "PBEsol against r²SCAN": {"on_each_member's_sign": {"agree": 1, "disagree": 0, "too_close_to_tell": 1}, "on_each_pair's_order": {"agree": 1, "disagree": 0}, "mean_difference": 0.005, "mean_absolute_difference_as_percent_of_the_mean_size": 6.1, "mean_absolute_difference_in_changes_between_members_as_percent_of_their_mean_size": 6.1}}}]}